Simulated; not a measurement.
{"series": "Paramagnetic pairs with an interstitial Li in silicon, at the charge -1", "what_changes": "its partner (a small v is a vacancy)", "about": "These values are gathered from the members' own records, and the series may have further members that aren't given here. A pair of members is compared in the methods that have both. The methods disagree on it if two put it in opposite orders, each by more than any stated margin, and it's otherwise too close to tell if one is within that margin. Signs are counted likewise. A percentage is null where the mean size is within the margin. Agreement between methods doesn't show that they're right.", "quantities": [{"quantity": "the principal hyperfine coupling of ²⁹Si, for the shell and along the axis where it's largest in HSE06, in MHz", "methods_and_checks": ["These are calculated by DFT in VASP, in HSE06, a dielectric-dependent PBE0, r²SCAN and PBEsol, all at HSE06's static structure, with no spin–orbit coupling. Even in the hybrids, a small isotropic part can be off by tens of per cent or more for that reason, as each record's tests on radicals show. Each cell has one k-point. For the same spin density a coupling goes as 1/S. Against measured couplings, HSE06's median error in size was 7% for nuclei other than transition-metal guests' own, which passed our check, and 39% for those, which missed it: d³ and d⁵ ions were too small, and the d⁷ and d⁸ ions of Co, Ni and Cu too large."], "members": [{"member": "Au_Si, S = 1/2", "note": "averaged over more symmetry than its spin has in this cell", "HSE06": -242.0, "DD-PBE0": -207.0, "r²SCAN": -230.0}, {"member": "Pt_Si, S = 1", "note": "another state is close; its one k-point may be rough; the PAW file's error in its metal's a is large. In PBEsol this coupling differs between the one k-point and a mesh by 34% of the larger.", "HSE06": -101.0, "DD-PBE0": -85.1, "r²SCAN": -91.2, "PBEsol": -51.3}]}]}